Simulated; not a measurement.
{"material": "P-3c1 Mg₄Nb₂O₉(0001) on F-43m CdTe(111)B", "family": "junctions of semiconductors and insulators", "design": {"substrate": "CdTe", "film": "Mg4Nb2O9", "fit": 1}, "method": "One abrupt interface between two stoichiometric slabs in vacuum, at 0 K, with the film strained to the substrate. Indices are on the axes of each space group's standard setting. Each crystal was relaxed beforehand in r²SCAN+rVV10 in VASP. The learned potential PET-MAD ranked its faces and endings, and with D3 chose the arrangement, and but for magnetic metals and some other magnets set the film's thinning and inner displacements and each slab's far face, which DFT holds as they are. r²SCAN+rVV10 in our DFT code (PAW, 480 eV, dipole correction) relaxed up to 6 Å on each side of the interface, and the same atoms of each slab alone, for up to three pairs of endings. The values are those of the pair with the highest work of separation less the cost of its two cuts, which is the potential's less what the bare slabs gain in DFT. Band edges are those of the unstrained bulk crystals in HSE06, plus any spin–orbit shift from r²SCAN in VASP, lined up by the atoms' potentials in each slab's middle, and followed to the interface along any field there.", "check_against_measurements": {"summary": "The valence offsets were compared with published measurements on 103 pairs, whatever face was measured, and the conduction offsets on 40, many of them derived from measured gaps. They were 0.91 and 0.93 eV off (root mean square). Half of the valence offsets were within 0.38 eV, but 19 missed by over 1 eV, and the worst by 3.9 eV. Sorted afterwards, those with a face that is said to be made neutral by a partly filled plane, or with a warning of a field, did no better than predicting no change, and those with a gap of over 6 eV were about 1.2 eV off. The work and the dipole are unchecked. About a fifth of the library was added after this comparison: most of its magnets, ordered alloys and semimetals, every crystal of over 24 atoms, and those with Pr, Nd or a noble gas.", "properties": {"valence offset": {"bar": "missed, with a mean error in a change of 0.92 eV, against a bar of 0.35 and 1.76 for predicting no change", "least_change_taken_as_resolved": "0.95 eV"}, "conduction offset": {"bar": "missed, with a mean error in a change of 0.70 eV, against a bar of 0.35 and 1.42 for predicting no change", "least_change_taken_as_resolved": "0.95 eV"}}}, "known_limit": "Our DFT code often warns that a k-mesh, which is shifted off Γ, lacks the crystal's symmetry. For 107 bulk crystals with that warning, the HSE06 gaps were within 0.1 eV of VASP's. Its effect on the slabs is untested.", "warnings": ["Only those faces of Mg₄Nb₂O₉ that have small cells were tried, so it may have one of lower energy.", "Nothing tests how far the two crystals would react in time, or whether this interface could be grown. Other faces, endings or oxygen contents can give very different values."], "caution": "Some of these results are doubtful; see the notes after them.", "substrate": {"formula": "CdTe", "space_group": "F-43m", "lattice_lengths_A": [6.527, 6.527, 6.527], "face": "(111)B", "cells_in_the_ending": 4, "outer_planes_before_relaxing": "Cd, Te₄ at 2.8 Å", "on_the_relaxed_bare_face": "each element's outermost atom lies at a depth of 0.0 Å for Cd and 0.8 Å for Te", "hse06_gap_eV": 1.29, "r2scan_rvv10_gap_without_spin_orbit_coupling_eV": 1.17, "spin_orbit_coupling_included": true, "bare_ionisation_energy_eV": 5.24, "bare_electron_affinity_eV": 3.95}, "film": {"formula": "Mg4Nb2O9", "space_group": "P-3c1", "lattice_lengths_A": [5.138, 5.138, 13.939], "face": "(0001)", "cells_in_the_ending": 1, "outer_planes_before_relaxing": "Mg, O₃ at 0.9 Å, Nb at 1.7 Å, Mg at 2.4 Å", "on_the_relaxed_bare_face": "each element's outermost atom lies at a depth of 0.0 Å for Mg, 0.2 Å for O and 1.0 Å for Nb", "note": "The lattice lengths are the unstrained crystal's, and the bare levels the strained film's.", "hse06_gap_eV": 5.25, "r2scan_rvv10_gap_without_spin_orbit_coupling_eV": 4.14, "spin_orbit_coupling_included": true, "bare_ionisation_energy_eV": 7.56, "bare_electron_affinity_eV": 2.31}, "fit": "3 cells of Mg₄Nb₂O₉(0001) on 4 of CdTe(111)B, with [01-10] along [10-1], in 73.8 Å² and 183 atoms; the film is strained by +3.7% and +3.7% in the plane and −1.9% along its normal", "values": {"valence_offset_eV": -2.8, "conduction_offset_eV": 1.15, "work_of_separation_J_per_m2": 0.75, "shortest_distance_across_A": 2.23, "interface_dipole_eV": -0.49, "alignment": "straddling (type I), with the lower conduction edge in CdTe and the higher valence edge in CdTe"}, "standard_errors": {}, "definitions": {"valence_offset_eV": "The film's valence edge less the substrate's.", "conduction_offset_eV": "The film's conduction edge less the substrate's.", "work_of_separation_J_per_m2": "The energy to part the interface into two relaxed slabs, with the film still strained.", "shortest_distance_across_A": "The shortest distance between an atom of the substrate and one of the film.", "interface_dipole_eV": "How far joining raises the film's levels against the substrate's, from where a common vacuum level puts them."}, "search": ["the learned potential PET-MAD, with D3's dispersion, relaxed 32 placings of 2 pairs of endings, and has a work of separation of 0.76 J/m² for this one", "CdTe(111)B is made neutral by a partly filled outer plane, and ends, before relaxing and in 4 cells of its face, in Cd, Te₄ at 2.8 Å", "Mg₄Nb₂O₉ ends, before relaxing and in one cell of its face, in Mg, O₃ at 0.9 Å, Nb at 1.7 Å, Mg at 2.4 Å"], "other_endings": ["in the same DFT with CdTe ending in Te₃, Cd₄ at 0.9 Å, which ranks 0.62 J/m² behind: valence offset −1.89 eV, conduction offset +2.07 eV, dipole −0.28 eV and work of separation 0.26 J/m², with a bare ionisation energy of 5.96 eV for CdTe and Mg–Te nearest across (its joined cell's furthest atom, of Mg, moved 1.38 Å; less sure, for a rearranged joined cell and a rearranged bare slab)"], "bonding": "shortest distance across 2.23 Å (O–Cd, the film's atom first); contacts within 1.17 times their covalent radii and 0.7 Å of both atoms' shortest: O–Cd 4.1 per nm² at 2.23 Å, Mg–Te 4.1 per nm² at 2.95–2.96 Å", "structure": {"cell_A": [[9.23, 0.0, 0.0], [4.615, 7.994, 0.0], [0.0, 0.0, 53.76]], "symbols": "Cd Cd Cd Te Te Te Te Cd Cd Cd Cd Te Te Te Te Cd Cd Cd Cd Te Te Te Te Cd Cd Cd Cd Te Te Te Te Cd Cd Cd Cd Te Te Te Te Cd Cd Cd Cd Te Te Te Te Cd Mg O O O Nb Mg O O O Mg Nb O O O Mg Mg O O O Nb Mg O O O Mg Nb O O O Mg Mg O O O Nb Mg O O O Mg Nb O O O Mg Mg O O O Nb Mg O O O Mg Nb O O O Mg Mg O O O Nb Mg O O O Mg Nb O O O Mg Mg O O O Nb Mg O O O Mg Nb O O O Mg Mg O O O Nb Mg O O O Mg Nb O O O Mg Mg O O O Nb Mg O O O Mg Nb O O O Mg Mg O O O Nb Mg O O O Mg Nb O O O Mg", "substrate_atoms": 48, "positions_from_the_learned_potential_A": [[13.67, 7.9, 6.54], [11.54, 4.22, 6.54], [9.43, 7.89, 6.54], [2.32, 1.34, 6.59], [4.87, 5.19, 6.56], [6.93, 1.64, 6.57], [8.97, 5.19, 6.56], [2.31, 1.33, 9.44], [4.63, 5.32, 9.39], [6.92, 1.35, 9.39], [9.22, 5.32, 9.38], [4.62, 2.66, 10.36], [6.92, 6.66, 10.36], [9.23, 2.66, 10.36], [11.54, 6.66, 10.36], [4.62, 2.66, 13.19], [6.92, 6.66, 13.19], [9.23, 2.66, 13.19], [11.54, 6.66, 13.19], [6.92, 4.0, 14.13], [4.62, -0.0, 14.13], [2.31, 4.0, 14.13], [0.0, 0.0, 14.13], [6.92, 4.0, 16.95], [4.62, -0.0, 16.95], [2.31, 4.0, 16.95], [0.0, 0.0, 16.95], [9.23, 5.33, 17.9], [6.92, 1.33, 17.9], [4.62, 5.33, 17.9], [2.31, 1.33, 17.9], [9.23, 5.33, 20.72], [6.92, 1.33, 20.72], [4.62, 5.33, 20.72], [2.31, 1.33, 20.72], [11.54, 6.66, 21.68], [9.23, 2.63, 21.65], [6.94, 6.68, 21.65], [4.59, 2.67, 21.65], [11.52, 6.65, 24.5], [9.29, 2.37, 24.47], [7.11, 6.87, 24.47], [4.32, 2.73, 24.47], [4.68, 7.75, 25.57], [11.28, 4.03, 25.57], [4.76, 0.18, 25.57], [6.91, 3.99, 24.83], [6.88, 3.96, 27.45], [6.89, 3.98, 47.22], [3.92, 0.37, 47.08], [6.87, 0.55, 47.08], [5.25, 3.02, 47.09], [8.42, 1.31, 46.35], [5.35, 1.32, 45.76], [8.4, 5.11, 44.84], [7.11, 2.1, 44.84], [9.76, 7.39, 44.84], [6.89, 3.98, 43.98], [8.43, 1.31, 43.34], [5.4, 3.22, 42.56], [6.98, 5.64, 42.57], [8.28, 3.06, 42.56], [5.35, 1.31, 41.66], [6.89, 3.98, 41.16], [6.84, 2.06, 40.26], [9.87, 7.64, 40.26], [3.95, 2.23, 40.26], [8.43, 1.31, 39.5], [5.35, 1.31, 38.76], [8.42, 2.82, 37.99], [5.12, 3.22, 37.99], [7.12, 0.55, 37.99], [6.89, 3.98, 37.22], [8.43, 1.31, 36.49], [8.28, 4.89, 35.73], [5.4, 4.73, 35.73], [6.98, 2.31, 35.73], [5.35, 1.31, 34.82], [6.89, 3.98, 34.33], [3.95, 0.4, 33.42], [6.84, 0.56, 33.42], [5.26, 2.98, 33.42], [8.43, 1.31, 32.67], [5.35, 1.28, 31.94], [8.41, 5.1, 31.16], [7.1, 2.09, 31.15], [9.74, 7.37, 31.14], [6.88, 3.98, 30.51], [8.42, 1.34, 29.66], [5.37, 3.08, 28.8], [6.87, 5.72, 28.8], [8.42, 3.09, 28.78], [5.28, 1.14, 28.28], [11.5, 6.64, 47.22], [8.54, 3.04, 47.08], [2.26, 3.22, 47.08], [9.86, 5.69, 47.09], [3.81, 3.98, 46.35], [9.96, 3.98, 45.76], [13.01, 7.77, 44.84], [11.72, 4.77, 44.84], [9.76, 2.06, 44.84], [11.5, 6.64, 43.98], [3.81, 3.98, 43.34], [10.02, 5.89, 42.56], [6.98, 0.31, 42.57], [3.67, 5.73, 42.56], [9.97, 3.98, 41.66], [11.5, 6.64, 41.16], [11.45, 4.73, 40.26], [9.87, 2.31, 40.26], [8.57, 4.89, 40.26], [3.81, 3.98, 39.5], [9.97, 3.98, 38.76], [3.81, 5.49, 37.99], [9.74, 5.89, 37.99], [2.5, 3.22, 37.99], [11.5, 6.64, 37.22], [3.81, 3.98, 36.49], [12.9, 7.55, 35.73], [10.01, 7.39, 35.73], [11.6, 4.98, 35.73], [9.96, 3.98, 34.82], [11.5, 6.64, 34.33], [8.57, 3.06, 33.42], [2.22, 3.22, 33.42], [9.87, 5.64, 33.42], [3.81, 3.97, 32.67], [9.98, 3.99, 31.94], [13.01, 7.8, 31.14], [11.75, 4.74, 31.14], [9.73, 2.1, 31.16], [11.51, 6.63, 30.2], [3.84, 3.95, 29.66], [9.91, 5.84, 28.87], [6.99, 0.42, 28.88], [3.76, 5.65, 28.87], [10.13, 3.99, 28.26], [2.27, 1.32, 47.22], [3.92, 5.7, 47.08], [6.87, 5.88, 47.08], [0.63, 0.36, 47.09], [8.42, 6.64, 46.35], [5.35, 6.64, 45.76], [3.78, 2.44, 44.84], [7.11, 7.43, 44.84], [5.15, 4.72, 44.84], [2.27, 1.31, 43.98], [8.43, 6.64, 43.34], [0.79, 0.56, 42.56], [2.36, 2.98, 42.57], [3.67, 0.4, 42.56], [5.35, 6.64, 41.66], [2.27, 1.31, 41.16], [6.84, 7.39, 40.26], [5.26, 4.98, 40.26], [13.19, 7.55, 40.26], [8.43, 6.64, 39.5], [5.35, 6.64, 38.76], [3.81, 0.16, 37.99], [0.51, 0.56, 37.99], [7.12, 5.88, 37.99], [2.27, 1.31, 37.22], [8.43, 6.64, 36.49], [3.67, 2.22, 35.73], [10.01, 2.07, 35.73], [6.98, 7.64, 35.73], [5.35, 6.64, 34.82], [2.27, 1.31, 34.33], [3.95, 5.73, 33.42], [6.84, 5.89, 33.42], [0.64, 0.31, 33.42], [8.42, 6.65, 32.67], [5.32, 6.65, 31.94], [3.84, 2.45, 31.16], [7.09, 7.37, 31.17], [5.15, 4.73, 31.16], [2.27, 1.3, 30.25], [8.4, 6.61, 29.66], [0.74, 0.56, 28.99], [2.39, 3.01, 28.98], [3.68, 0.34, 28.98], [5.25, 6.77, 28.28]], "relaxed_positions_A": [[13.67, 7.9, 6.54], [11.54, 4.22, 6.54], [9.43, 7.89, 6.54], [2.32, 1.34, 6.59], [4.87, 5.19, 6.56], [6.93, 1.64, 6.57], [8.97, 5.19, 6.56], [2.31, 1.33, 9.44], [4.63, 5.32, 9.39], [6.92, 1.35, 9.39], [9.22, 5.32, 9.38], [4.62, 2.66, 10.36], [6.92, 6.66, 10.36], [9.23, 2.66, 10.36], [11.54, 6.66, 10.36], [4.62, 2.66, 13.19], [6.92, 6.66, 13.19], [9.23, 2.66, 13.19], [11.54, 6.66, 13.19], [6.92, 4.0, 14.13], [4.62, 0.0, 14.13], [2.31, 4.0, 14.13], [0.0, 0.0, 14.13], [6.92, 4.0, 16.95], [4.62, 0.0, 16.95], [2.31, 4.0, 16.95], [0.0, 0.0, 16.95], [9.23, 5.33, 17.9], [6.92, 1.33, 17.9], [4.62, 5.33, 17.9], [2.31, 1.33, 17.9], [9.23, 5.33, 20.72], [6.92, 1.33, 20.72], [4.62, 5.33, 20.72], [2.31, 1.33, 20.72], [11.53, 6.66, 21.68], [9.24, 2.64, 21.65], [6.94, 6.68, 21.65], [4.58, 2.67, 21.65], [11.53, 6.66, 24.5], [9.34, 2.42, 24.47], [7.06, 6.87, 24.48], [4.34, 2.69, 24.47], [4.66, 7.8, 25.6], [11.33, 4.03, 25.59], [4.74, 0.14, 25.58], [6.92, 3.99, 24.82], [6.89, 3.97, 27.44], [6.89, 3.98, 47.23], [3.93, 0.37, 47.09], [6.87, 0.55, 47.09], [5.25, 3.02, 47.1], [8.43, 1.31, 46.36], [5.35, 1.31, 45.77], [8.4, 5.11, 44.85], [7.11, 2.1, 44.85], [9.77, 7.38, 44.85], [6.89, 3.97, 43.99], [8.43, 1.31, 43.35], [5.4, 3.22, 42.57], [6.98, 5.64, 42.58], [8.29, 3.06, 42.57], [5.35, 1.31, 41.67], [6.89, 3.98, 41.17], [6.84, 2.06, 40.27], [9.87, 7.64, 40.27], [3.96, 2.22, 40.27], [8.43, 1.31, 39.51], [5.35, 1.31, 38.77], [8.42, 2.82, 38.0], [5.12, 3.22, 38.0], [7.12, 0.55, 38.0], [6.89, 3.97, 37.23], [8.43, 1.31, 36.5], [8.28, 4.88, 35.74], [5.4, 4.73, 35.74], [6.98, 2.31, 35.74], [5.35, 1.31, 34.83], [6.89, 3.97, 34.34], [3.95, 0.4, 33.43], [6.84, 0.56, 33.43], [5.26, 2.97, 33.43], [8.43, 1.31, 32.67], [5.36, 1.29, 31.95], [8.41, 5.1, 31.17], [7.1, 2.09, 31.17], [9.74, 7.37, 31.15], [6.89, 3.97, 30.5], [8.42, 1.34, 29.68], [5.38, 3.09, 28.82], [6.89, 5.72, 28.82], [8.41, 3.1, 28.81], [5.29, 1.16, 28.3], [11.5, 6.64, 47.23], [8.54, 3.03, 47.09], [2.26, 3.21, 47.09], [9.86, 5.68, 47.1], [3.81, 3.98, 46.36], [9.96, 3.98, 45.77], [13.02, 7.77, 44.85], [11.72, 4.76, 44.85], [9.77, 2.05, 44.85], [11.5, 6.64, 43.99], [3.81, 3.98, 43.35], [10.02, 5.89, 42.57], [6.98, 0.31, 42.58], [3.67, 5.73, 42.57], [9.97, 3.97, 41.67], [11.5, 6.64, 41.17], [11.46, 4.72, 40.27], [9.87, 2.31, 40.27], [8.57, 4.89, 40.27], [3.81, 3.98, 39.51], [9.97, 3.97, 38.77], [3.81, 5.49, 38.0], [9.74, 5.88, 38.0], [2.5, 3.21, 38.0], [11.5, 6.64, 37.23], [3.81, 3.97, 36.5], [12.9, 7.55, 35.74], [10.02, 7.39, 35.74], [11.6, 4.97, 35.74], [9.97, 3.97, 34.83], [11.5, 6.64, 34.34], [8.57, 3.06, 33.43], [2.22, 3.22, 33.43], [9.87, 5.64, 33.43], [3.81, 3.97, 32.67], [9.98, 3.99, 31.95], [13.02, 7.79, 31.16], [11.75, 4.74, 31.15], [9.73, 2.1, 31.17], [11.51, 6.64, 30.2], [3.84, 3.96, 29.68], [9.92, 5.84, 28.89], [6.99, 0.42, 28.9], [3.76, 5.66, 28.9], [10.13, 3.99, 28.29], [2.27, 1.31, 47.23], [3.93, 5.7, 47.09], [6.87, 5.88, 47.09], [0.63, 0.35, 47.1], [8.43, 6.64, 46.36], [5.35, 6.64, 45.77], [3.78, 2.44, 44.85], [7.11, 7.43, 44.85], [5.15, 4.72, 44.85], [2.27, 1.31, 43.99], [8.43, 6.64, 43.35], [0.79, 0.56, 42.57], [2.36, 2.97, 42.58], [3.67, 0.4, 42.57], [5.35, 6.64, 41.67], [2.27, 1.31, 41.17], [6.84, 7.39, 40.27], [5.26, 4.97, 40.27], [13.19, 7.55, 40.27], [8.43, 6.64, 39.51], [5.35, 6.64, 38.77], [3.81, 0.16, 38.0], [0.51, 0.55, 38.0], [7.12, 5.88, 38.0], [2.27, 1.31, 37.23], [8.43, 6.64, 36.5], [3.67, 2.22, 35.74], [10.02, 2.06, 35.74], [6.98, 7.64, 35.74], [5.35, 6.64, 34.83], [2.27, 1.31, 34.34], [3.95, 5.72, 33.43], [6.84, 5.89, 33.43], [0.64, 0.31, 33.43], [8.42, 6.64, 32.67], [5.33, 6.64, 31.95], [3.84, 2.45, 31.17], [7.09, 7.37, 31.17], [5.15, 4.73, 31.17], [2.27, 1.31, 30.25], [8.4, 6.62, 29.68], [0.74, 0.56, 29.0], [2.4, 3.01, 28.99], [3.69, 0.35, 28.99], [5.26, 6.77, 28.3]], "largest_force_eV_per_A": 0.031}, "notes_on_the_results": {"warnings": ["CdTe's bare levels, and so the dipole, are those of its partly filled plane, and may be far from a real surface's. So may the line-up, where the crystals hardly bond.", "In the slab of Mg₄Nb₂O₉, the elements' potentials have shifted from the bulk's by amounts that differ by 0.31 eV, and their mean places its edges.", "Alone, the slab of CdTe has rearranged, moving an atom of Cd by 3.2 Å. Its bare levels are that slab's, and the work is measured against it.", "Alone, the slab of Mg₄Nb₂O₉ has rearranged, moving an atom of Mg by 1.3 Å. Its bare levels are that slab's, and the work is measured against it."]}, "run_times": ["structure search with the learned potential PET-MAD and D3 (183 atoms): 356 s on 16 vCPUs (Intel Xeon).", "r²SCAN+rVV10 potentials and edges of a bulk crystal in our DFT code, 2 runs (2 to 30 atoms): 4 to 8 s each on 16 vCPUs (AMD EPYC).", "HSE06 band edges of a bulk crystal in our DFT code (2 atoms): 9 s on 16 vCPUs (AMD EPYC).", "HSE06 band edges of a bulk crystal in our DFT code (30 atoms): 11 s on 60 vCPUs (AMD EPYC).", "r²SCAN+rVV10 relaxation of a slab in our DFT code, 5 runs (48 to 183 atoms): 51 to 563 s each on 16 vCPUs (AMD EPYC, Intel Xeon).", "r²SCAN+rVV10 single point of a slab in our DFT code, 5 runs (48 to 183 atoms): 137 to 897 s each on 16 vCPUs (AMD EPYC, Intel Xeon)."]}